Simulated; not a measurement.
{"material": "Ia-3 La₂O₃(110) on I4mm BaSrTi₂O₆(100) [perovskite (110)]", "family": "junctions of semiconductors and insulators", "design": {"substrate": "BaSrTi2O6", "film": "La2O3 Ia-3", "fit": 1}, "method": "One abrupt interface between two stoichiometric slabs in vacuum, at 0 K, with the film strained to the substrate. Indices are on the axes of each space group's standard setting. Each crystal was relaxed beforehand in r²SCAN+rVV10 in VASP. The learned potential PET-MAD ranked its faces and endings, and with D3 chose the arrangement, and but for magnetic metals and some other magnets set the film's thinning and inner displacements and each slab's far face, which DFT holds as they are. r²SCAN+rVV10 in our DFT code (PAW, 480 eV, dipole correction) relaxed up to 6 Å on each side of the interface, and the same atoms of each slab alone, for up to three pairs of endings. The values are those of the pair with the highest work of separation less the cost of its two cuts, which is the potential's less what the bare slabs gain in DFT. Band edges are those of the unstrained bulk crystals in HSE06, plus any spin–orbit shift from r²SCAN in VASP, lined up by the atoms' potentials in each slab's middle, and followed to the interface along any field there.", "check_against_measurements": {"summary": "The valence offsets were compared with published measurements on 103 pairs, whatever face was measured, and the conduction offsets on 40, many of them derived from measured gaps. They were 0.91 and 0.93 eV off (root mean square). Half of the valence offsets were within 0.38 eV, but 19 missed by over 1 eV, and the worst by 3.9 eV. Sorted afterwards, those with a face that is said to be made neutral by a partly filled plane, or with a warning of a field, did no better than predicting no change, and those with a gap of over 6 eV were about 1.2 eV off. The work and the dipole are unchecked. About a fifth of the library was added after this comparison: most of its magnets, ordered alloys and semimetals, every crystal of over 24 atoms, and those with Pr, Nd or a noble gas.", "properties": {"valence offset": {"bar": "missed, with a mean error in a change of 0.92 eV, against a bar of 0.35 and 1.76 for predicting no change", "least_change_taken_as_resolved": "0.95 eV"}, "conduction offset": {"bar": "missed, with a mean error in a change of 0.70 eV, against a bar of 0.35 and 1.42 for predicting no change", "least_change_taken_as_resolved": "0.95 eV"}}}, "known_limit": "Our DFT code often warns that a k-mesh, which is shifted off Γ, lacks the crystal's symmetry. For 107 bulk crystals with that warning, the HSE06 gaps were within 0.1 eV of VASP's. Its effect on the slabs is untested.", "warnings": ["BaSrTi₂O₆ is a small ordered cell, which stands for a crystal whose mixed atoms are usually disordered. Its gap and band edges may differ from a random one's by a few tenths of an eV.", "Only those faces of La₂O₃ that have small cells were tried, so it may have one of lower energy.", "Nothing tests how far the two crystals would react in time, or whether this interface could be grown. Other faces, endings or oxygen contents can give very different values."], "caution": "Some of these results are doubtful; see the notes after them.", "substrate": {"formula": "BaSrTi2O6", "space_group": "I4mm", "lattice_lengths_A": [5.577, 5.577, 7.928], "face": "(100)", "cells_in_the_ending": 1, "outer_planes_before_relaxing": "O₂, BaSrTi₂O₂ at 1.4 Å, O₄ at 2.8 Å (the cut goes through a plane of O₄, and leaves it partly filled, with O₂)", "on_the_relaxed_bare_face": "each element's outermost atom lies at a depth of 0.0 Å for O, 0.9 Å for Ba, 1.1 Å for Sr and 1.2 Å for Ti", "hse06_gap_eV": 3.31, "r2scan_rvv10_gap_without_spin_orbit_coupling_eV": 2.23, "spin_orbit_coupling_included": true, "bare_ionisation_energy_eV": 7.02, "bare_electron_affinity_eV": 3.72}, "film": {"formula": "La2O3", "space_group": "Ia-3", "lattice_lengths_A": [11.335, 11.335, 11.335], "face": "(110)", "cells_in_the_ending": 1, "outer_planes_before_relaxing": "LaO₃, La₃O₃ at 0.4 Å, La₃O₄ at 2.2 Å, LaO₂ at 2.5 Å", "on_the_relaxed_bare_face": "each element's outermost atom lies at a depth of 0.0 Å for O and 0.1 Å for La", "note": "The lattice lengths are the unstrained crystal's, and the bare levels the strained film's.", "hse06_gap_eV": 4.91, "r2scan_rvv10_gap_without_spin_orbit_coupling_eV": 3.78, "spin_orbit_coupling_included": true, "bare_ionisation_energy_eV": 5.14, "bare_electron_affinity_eV": 0.23}, "fit": "1 cell of La₂O₃(110) on 2 of BaSrTi₂O₆(100), with [1-1-1] along [011], in 88.4 Å² and 240 atoms; the film is strained by −1.1% and −1.6% in the plane and +1.5% along its normal", "values": {"valence_offset_eV": -0.16, "conduction_offset_eV": 1.45, "work_of_separation_J_per_m2": 1.29, "shortest_distance_across_A": 1.87, "interface_dipole_eV": -2.04, "alignment": "straddling (type I), with the lower conduction edge in BaSrTi₂O₆ and the higher valence edge in BaSrTi₂O₆"}, "standard_errors": {}, "definitions": {"valence_offset_eV": "The film's valence edge less the substrate's.", "conduction_offset_eV": "The film's conduction edge less the substrate's.", "work_of_separation_J_per_m2": "The energy to part the interface into two relaxed slabs, with the film still strained.", "shortest_distance_across_A": "The shortest distance between an atom of the substrate and one of the film.", "interface_dipole_eV": "How far joining raises the film's levels against the substrate's, from where a common vacuum level puts them."}, "search": ["the learned potential PET-MAD, with D3's dispersion, relaxed 64 placings of 2 pairs of endings, and has a work of separation of 1.34 J/m² for this one", "BaSrTi₂O₆ ends, before relaxing and in one cell of its face, in O₂, BaSrTi₂O₂ at 1.4 Å, O₄ at 2.8 Å (the cut goes through a plane of O₄, and leaves it partly filled, with O₂)", "La₂O₃ ends, before relaxing and in one cell of its face, in LaO₃, La₃O₃ at 0.4 Å, La₃O₄ at 2.2 Å, LaO₂ at 2.5 Å", "BaSrTi₂O₆'s indices are on its ordered cell's axes, and its (100) is the (110) face of its parent perovskite"], "other_endings": ["in the same DFT with La₂O₃ ending in La₃O₄, LaO₂ at 0.4 Å, LaO₃ at 2.0 Å, La₃O₃ at 2.4 Å, which ranks 0.30 J/m² behind: valence offset +0.35 eV, conduction offset +1.96 eV, dipole −1.66 eV and work of separation 0.99 J/m², with a bare ionisation energy of 5.01 eV for La₂O₃ and La–O nearest across (its joined cell's furthest atom, of Sr, moved 1.19 Å)"], "bonding": "shortest distance across 1.87 Å (O–Ti, the film's atom first); contacts within 1.17 times their covalent radii and 0.7 Å of both atoms' shortest: O–Ti 2.3 per nm² at 1.87–1.91 Å, La–O 11.3 per nm² at 2.48–2.86 Å, O–Ba 2.3 per nm² at 3.09–3.25 Å", "structure": {"cell_A": [[5.577, 7.928, 0.0], [-5.577, 7.928, 0.0], [0.0, 0.0, 51.84]], "symbols": "O O Ba Sr Ti Ti O O O O O O Ba Sr Ti Ti O O O O O O Ba Sr Ti Ti O O O O O O Ba Sr Ti Ti O O O O O O Ba Sr Ti Ti O O O O O O Ba Sr Ti Ti O O O O O O Ba Sr Ti Ti O O O O O O Ba Sr Ti Ti O O O O O O Ba Sr Ti Ti O O O O O O Ba Sr Ti Ti O O O O O O Ba Sr Ti Ti O O O O O O Ba Sr Ti Ti O O O O O O Ba Sr Ti Ti O O O O O O Ba Sr Ti Ti O O O O La O O O La La O O O La O La O O La La O O La O La O O O La La O O O La O La O O La La O O La O La O O O La La O O O La O La O O La La O O La O La O O O La La O O O La O La O O La La O O La O La O O O La La O O O La O La O O La La O O La O", "substrate_atoms": 140, "positions_from_the_learned_potential_A": [[1.21, 2.05, 6.51], [-1.24, 13.71, 6.51], [-0.0, 7.88, 7.43], [-0.03, 3.92, 7.68], [3.04, 5.9, 7.67], [-3.07, 9.89, 7.67], [2.77, 7.87, 7.55], [-2.77, 11.82, 7.67], [4.06, 5.95, 9.16], [1.21, 5.86, 8.86], [-4.08, 9.79, 9.16], [-1.24, 9.83, 8.88], [-2.8, 11.86, 10.43], [2.8, 7.92, 10.42], [-0.06, 1.98, 10.39], [0.05, 5.98, 10.39], [-0.01, 3.87, 10.39], [0.02, 7.84, 10.4], [-4.18, 9.84, 11.79], [-1.4, 9.84, 11.79], [-1.39, 13.8, 11.8], [1.39, 5.87, 11.8], [-0.0, 7.89, 13.19], [0.0, 3.95, 13.19], [2.79, 5.95, 13.19], [-2.79, 9.91, 13.19], [2.79, 7.84, 13.19], [-2.79, 11.81, 13.19], [-1.39, 13.8, 14.58], [1.39, 5.87, 14.58], [-4.18, 9.84, 14.59], [-1.4, 9.84, 14.59], [-2.79, 11.86, 15.98], [2.79, 7.92, 15.98], [0.0, 1.98, 15.98], [0.0, 5.95, 15.98], [0.0, 3.88, 15.98], [-0.0, 7.84, 15.98], [-4.18, 9.84, 17.37], [-1.4, 9.84, 17.37], [-1.39, 13.8, 17.38], [1.39, 5.87, 17.38], [-0.0, 7.89, 18.77], [-0.0, 3.95, 18.77], [2.79, 5.95, 18.77], [-2.79, 9.91, 18.77], [2.79, 7.84, 18.77], [-2.79, 11.81, 18.77], [-1.42, 13.81, 20.18], [1.36, 5.87, 20.14], [-4.14, 9.83, 20.24], [-1.37, 9.86, 20.14], [2.78, 3.96, 21.53], [2.78, 7.78, 21.47], [0.03, 1.97, 21.53], [-0.04, 5.98, 21.59], [-0.01, 3.86, 21.61], [-0.06, 7.85, 21.57], [1.21, 1.91, 23.13], [-1.53, 9.78, 22.85], [-1.38, 13.84, 23.0], [1.43, 5.97, 22.89], [-0.0, 7.82, 24.46], [0.09, 4.14, 24.24], [2.77, 5.87, 24.42], [-2.68, 9.78, 24.2], [2.78, 7.96, 24.55], [2.68, 3.86, 24.36], [1.39, 5.85, 25.63], [-1.49, 9.91, 25.64], [1.21, 9.98, 6.51], [-1.24, 5.78, 6.51], [-0.0, 15.81, 7.43], [-0.03, 11.84, 7.68], [-2.54, 5.9, 7.67], [2.51, 9.89, 7.67], [-2.81, 7.87, 7.55], [2.8, 11.82, 7.67], [-1.52, 5.95, 9.16], [1.21, 13.79, 8.86], [1.5, 9.79, 9.16], [-1.24, 1.91, 8.88], [2.77, 11.86, 10.43], [-2.78, 7.92, 10.42], [-0.06, 9.91, 10.39], [0.05, 13.91, 10.39], [-0.01, 11.8, 10.39], [0.02, 15.77, 10.4], [1.4, 9.84, 11.79], [4.18, 9.84, 11.79], [-1.39, 5.87, 11.8], [1.39, 13.8, 11.8], [-0.0, 15.82, 13.19], [-0.0, 11.88, 13.19], [-2.79, 5.95, 13.19], [2.79, 9.91, 13.19], [-2.79, 7.84, 13.19], [2.79, 11.81, 13.19], [-1.39, 5.87, 14.58], [1.39, 13.8, 14.58], [1.4, 9.84, 14.59], [4.18, 9.84, 14.59], [2.79, 11.86, 15.98], [-2.79, 7.92, 15.98], [0.0, 9.91, 15.98], [-0.0, 13.88, 15.98], [-0.0, 11.81, 15.98], [0.0, 15.77, 15.98], [1.4, 9.84, 17.37], [4.18, 9.84, 17.37], [-1.39, 5.87, 17.38], [1.39, 13.8, 17.38], [-0.0, 15.82, 18.77], [0.0, 11.88, 18.77], [-2.79, 5.95, 18.77], [2.79, 9.91, 18.77], [-2.79, 7.84, 18.77], [2.79, 11.81, 18.77], [-1.41, 5.87, 20.18], [1.39, 13.8, 20.18], [1.43, 9.82, 20.24], [-1.33, 1.95, 20.08], [2.77, 11.91, 21.53], [-2.81, 7.8, 21.58], [0.03, 9.91, 21.52], [0.01, 13.93, 21.64], [-0.03, 11.79, 21.61], [0.01, 15.78, 21.56], [1.18, 9.82, 23.09], [3.93, 9.7, 22.64], [-1.38, 5.84, 23.0], [1.35, 13.84, 22.99], [5.55, 7.94, 24.69], [-0.12, 11.89, 24.27], [-2.94, 5.7, 24.6], [2.91, 9.82, 24.09], [-2.83, 7.9, 24.47], [2.33, 11.76, 24.5], [-4.15, 6.03, 25.92], [-1.3, 2.42, 25.12], [0.26, 9.74, 45.33], [-0.69, 3.38, 45.22], [4.15, 7.51, 45.25], [1.54, 11.69, 45.16], [-0.08, 13.43, 45.09], [-0.01, 5.5, 45.1], [-4.1, 7.13, 44.82], [-1.33, 11.24, 44.92], [-0.76, 7.68, 45.03], [0.2, 1.23, 44.9], [1.62, 5.53, 43.55], [3.06, 11.27, 43.49], [1.45, 9.34, 43.41], [-3.71, 9.61, 43.25], [-2.5, 7.55, 43.25], [3.04, 7.47, 43.19], [-1.31, 5.41, 43.17], [-0.95, 13.56, 42.94], [-2.51, 11.61, 42.93], [4.5, 9.37, 42.92], [0.26, 5.72, 41.36], [-4.04, 7.29, 41.31], [1.99, 11.56, 41.32], [-1.06, 7.78, 41.22], [0.6, 9.47, 41.15], [0.56, 1.52, 41.15], [-1.07, 11.15, 41.06], [1.94, 7.37, 41.01], [1.5, 3.72, 41.0], [0.3, 13.23, 40.92], [-1.08, 1.6, 39.43], [-2.5, 7.28, 39.38], [-0.91, 5.36, 39.35], [-1.37, 13.57, 39.21], [3.07, 11.45, 39.14], [-2.51, 11.45, 39.14], [-3.66, 9.33, 39.06], [1.47, 9.62, 38.92], [3.05, 7.7, 38.89], [1.64, 13.38, 38.84], [0.28, 1.75, 37.34], [-0.97, 11.26, 37.25], [-1.4, 7.59, 37.24], [1.63, 3.82, 37.19], [-0.05, 5.52, 37.1], [-0.02, 13.44, 37.1], [1.64, 7.2, 37.02], [-1.41, 3.42, 36.97], [4.61, 7.69, 36.95], [0.27, 9.27, 36.86], [1.64, 13.49, 35.37], [-2.53, 11.25, 35.31], [-4.1, 9.32, 35.28], [1.92, 9.61, 35.15], [3.07, 7.49, 35.07], [-2.51, 7.49, 35.07], [-1.37, 13.3, 34.99], [-0.92, 5.66, 34.86], [-2.49, 3.73, 34.83], [-1.09, 9.43, 34.77], [0.28, 13.64, 33.28], [1.52, 7.29, 33.19], [1.95, 3.63, 33.17], [4.5, 7.78, 33.12], [0.6, 1.54, 33.03], [0.57, 9.47, 33.04], [-1.08, 3.23, 32.95], [-3.62, 7.39, 32.9], [1.52, 11.65, 32.88], [0.27, 5.3, 32.79], [-1.07, 9.55, 31.28], [3.1, 7.25, 31.25], [-0.83, 13.23, 31.17], [-1.38, 5.67, 31.08], [-2.51, 11.5, 30.96], [3.04, 11.47, 30.98], [1.98, 9.32, 30.88], [-4.07, 9.66, 30.84], [-2.52, 7.73, 30.78], [1.57, 5.46, 30.9], [0.3, 9.73, 29.12], [-0.98, 3.46, 29.01], [4.25, 7.41, 29.25], [1.65, 11.8, 29.07], [-0.02, 13.44, 28.88], [0.05, 5.54, 29.09], [-3.91, 7.24, 28.92], [-1.32, 11.36, 28.77], [-0.93, 7.68, 28.73], [0.17, 1.32, 28.81], [2.15, 5.41, 28.29], [3.11, 11.17, 27.08], [1.46, 9.48, 27.08], [-3.96, 9.63, 26.96], [-2.58, 7.74, 27.01], [2.73, 7.48, 27.21], [-1.55, 5.66, 25.85], [-1.52, 13.67, 25.83], [-2.76, 11.67, 26.9], [4.21, 9.12, 27.21]], "relaxed_positions_A": [[1.21, 2.05, 6.51], [-1.24, 13.71, 6.51], [-0.0, 7.88, 7.43], [-0.03, 3.92, 7.68], [3.04, 5.9, 7.67], [-3.07, 9.89, 7.67], [2.77, 7.87, 7.55], [-2.77, 11.82, 7.67], [4.06, 5.95, 9.16], [1.21, 5.86, 8.86], [-4.08, 9.79, 9.16], [-1.24, 9.83, 8.88], [-2.8, 11.86, 10.43], [2.8, 7.92, 10.42], [-0.06, 1.98, 10.39], [0.05, 5.98, 10.39], [-0.01, 3.87, 10.39], [0.02, 7.84, 10.4], [-4.18, 9.84, 11.79], [-1.4, 9.84, 11.79], [-1.39, 13.8, 11.8], [1.39, 5.87, 11.8], [0.0, 7.89, 13.19], [0.0, 3.95, 13.19], [2.79, 5.95, 13.19], [-2.79, 9.91, 13.19], [2.79, 7.84, 13.19], [-2.79, 11.81, 13.19], [-1.39, 13.8, 14.58], [1.39, 5.87, 14.58], [-4.18, 9.84, 14.59], [-1.4, 9.84, 14.59], [-2.79, 11.86, 15.98], [2.79, 7.92, 15.98], [0.0, 1.98, 15.98], [0.0, 5.95, 15.98], [0.0, 3.88, 15.98], [0.0, 7.84, 15.98], [-4.18, 9.84, 17.37], [-1.4, 9.84, 17.37], [-1.39, 13.8, 17.38], [1.39, 5.87, 17.38], [0.0, 7.89, 18.77], [0.0, 3.95, 18.77], [2.79, 5.95, 18.77], [-2.79, 9.91, 18.77], [2.79, 7.84, 18.77], [-2.79, 11.81, 18.77], [-1.42, 13.81, 20.17], [1.36, 5.87, 20.13], [-4.15, 9.83, 20.23], [-1.38, 9.86, 20.13], [2.78, 3.96, 21.53], [2.78, 7.78, 21.47], [0.03, 1.97, 21.54], [-0.04, 5.98, 21.6], [-0.01, 3.86, 21.59], [-0.06, 7.85, 21.56], [1.2, 1.91, 23.12], [-1.53, 9.78, 22.84], [-1.38, 13.83, 22.98], [1.43, 5.97, 22.88], [0.01, 7.83, 24.47], [0.08, 4.15, 24.24], [2.78, 5.87, 24.42], [-2.68, 9.78, 24.21], [2.79, 7.95, 24.53], [2.68, 3.85, 24.35], [1.4, 5.85, 25.61], [-1.47, 9.92, 25.62], [1.21, 9.98, 6.51], [-1.24, 5.78, 6.51], [-0.0, 15.81, 7.43], [-0.03, 11.84, 7.68], [-2.54, 5.9, 7.67], [2.51, 9.89, 7.67], [-2.81, 7.87, 7.55], [2.8, 11.82, 7.67], [-1.52, 5.95, 9.16], [1.21, 13.79, 8.86], [1.5, 9.79, 9.16], [-1.24, 1.91, 8.88], [2.77, 11.86, 10.43], [-2.78, 7.92, 10.42], [-0.06, 9.91, 10.39], [0.05, 13.91, 10.39], [-0.01, 11.8, 10.39], [0.02, 15.77, 10.4], [1.4, 9.84, 11.79], [4.18, 9.84, 11.79], [-1.39, 5.87, 11.8], [1.39, 13.8, 11.8], [0.0, 15.82, 13.19], [0.0, 11.88, 13.19], [-2.79, 5.95, 13.19], [2.79, 9.91, 13.19], [-2.79, 7.84, 13.19], [2.79, 11.81, 13.19], [-1.39, 5.87, 14.58], [1.39, 13.8, 14.58], [1.4, 9.84, 14.59], [4.18, 9.84, 14.59], [2.79, 11.86, 15.98], [-2.79, 7.92, 15.98], [0.0, 9.91, 15.98], [0.0, 13.88, 15.98], [0.0, 11.81, 15.98], [0.0, 15.77, 15.98], [1.4, 9.84, 17.37], [4.18, 9.84, 17.37], [-1.39, 5.87, 17.38], [1.39, 13.8, 17.38], [0.0, 15.82, 18.77], [0.0, 11.88, 18.77], [-2.79, 5.95, 18.77], [2.79, 9.91, 18.77], [-2.79, 7.84, 18.77], [2.79, 11.81, 18.77], [-1.42, 5.87, 20.17], [1.39, 13.8, 20.16], [1.42, 9.82, 20.23], [-1.35, 1.95, 20.07], [2.77, 11.91, 21.53], [-2.81, 7.8, 21.58], [0.03, 9.91, 21.52], [0.01, 13.93, 21.64], [-0.03, 11.79, 21.6], [0.01, 15.78, 21.55], [1.18, 9.81, 23.07], [3.93, 9.7, 22.63], [-1.37, 5.85, 22.99], [1.35, 13.84, 22.98], [5.55, 7.95, 24.7], [-0.11, 11.9, 24.27], [-2.93, 5.71, 24.6], [2.92, 9.82, 24.09], [-2.83, 7.89, 24.45], [2.34, 11.76, 24.48], [-4.15, 6.02, 25.91], [-1.28, 2.42, 25.1], [0.26, 9.75, 45.37], [-0.68, 3.39, 45.26], [4.15, 7.52, 45.29], [1.54, 11.7, 45.19], [-0.07, 13.44, 45.13], [-0.01, 5.51, 45.14], [-4.1, 7.14, 44.86], [-1.33, 11.24, 44.96], [-0.76, 7.68, 45.07], [0.2, 1.24, 44.94], [1.62, 5.54, 43.59], [3.06, 11.28, 43.53], [1.45, 9.34, 43.44], [-3.71, 9.62, 43.29], [-2.49, 7.55, 43.29], [3.05, 7.48, 43.23], [-1.31, 5.41, 43.21], [-0.94, 13.56, 42.98], [-2.51, 11.62, 42.97], [4.5, 9.37, 42.96], [0.27, 5.73, 41.4], [-4.04, 7.3, 41.35], [1.99, 11.57, 41.36], [-1.06, 7.79, 41.26], [0.6, 9.48, 41.18], [0.57, 1.53, 41.19], [-1.07, 11.15, 41.1], [1.94, 7.38, 41.04], [1.5, 3.73, 41.03], [0.3, 13.24, 40.96], [-1.08, 1.61, 39.47], [-2.5, 7.29, 39.41], [-0.91, 5.37, 39.38], [-1.37, 13.58, 39.25], [3.07, 11.46, 39.17], [-2.51, 11.46, 39.17], [-3.66, 9.34, 39.1], [1.47, 9.63, 38.96], [3.05, 7.71, 38.93], [1.64, 13.39, 38.87], [0.28, 1.76, 37.38], [-0.96, 11.26, 37.29], [-1.4, 7.6, 37.28], [1.63, 3.83, 37.22], [-0.04, 5.52, 37.14], [-0.02, 13.45, 37.14], [1.64, 7.21, 37.05], [-1.4, 3.43, 37.0], [4.61, 7.7, 36.99], [0.28, 9.27, 36.9], [1.64, 13.49, 35.41], [-2.53, 11.26, 35.35], [-4.1, 9.32, 35.32], [1.92, 9.62, 35.18], [3.07, 7.5, 35.11], [-2.51, 7.5, 35.11], [-1.37, 13.31, 35.03], [-0.92, 5.67, 34.89], [-2.48, 3.74, 34.87], [-1.08, 9.43, 34.8], [0.28, 13.65, 33.31], [1.52, 7.3, 33.22], [1.96, 3.64, 33.21], [4.5, 7.79, 33.16], [0.61, 1.55, 33.07], [0.58, 9.47, 33.07], [-1.08, 3.24, 32.99], [-3.62, 7.4, 32.94], [1.52, 11.66, 32.92], [0.27, 5.3, 32.83], [-1.07, 9.55, 31.29], [3.1, 7.26, 31.29], [-0.83, 13.24, 31.18], [-1.38, 5.68, 31.1], [-2.52, 11.5, 30.99], [3.04, 11.48, 31.02], [1.97, 9.33, 30.89], [-4.08, 9.66, 30.85], [-2.53, 7.74, 30.81], [1.57, 5.47, 30.92], [0.3, 9.74, 29.14], [-0.98, 3.47, 29.0], [4.24, 7.43, 29.25], [1.64, 11.79, 29.08], [-0.04, 13.44, 28.91], [0.04, 5.55, 29.12], [-3.92, 7.25, 28.91], [-1.32, 11.35, 28.77], [-0.93, 7.68, 28.73], [0.16, 1.32, 28.82], [2.16, 5.41, 28.29], [3.08, 11.18, 27.09], [1.45, 9.48, 27.06], [-3.96, 9.63, 26.95], [-2.59, 7.72, 27.02], [2.73, 7.49, 27.2], [-1.54, 5.66, 25.84], [-1.52, 13.66, 25.83], [-2.75, 11.67, 26.91], [4.2, 9.14, 27.2]], "largest_force_eV_per_A": 0.06}, "notes_on_the_results": {"warnings": ["BaSrTi₂O₆'s bare levels, and so the dipole, are those of its partly filled plane, and may be far from a real surface's. So may the line-up, where the crystals hardly bond."]}, "run_times": ["structure search with the learned potential PET-MAD and D3 (240 atoms): 998 s on 16 vCPUs (AMD EPYC).", "r²SCAN+rVV10 potentials and edges of a bulk crystal in our DFT code, 2 runs (10 to 40 atoms): 10 to 14 s each on 16 vCPUs (AMD EPYC).", "HSE06 band edges of a bulk crystal in our DFT code (10 atoms): 11 s on 16 vCPUs (AMD EPYC).", "HSE06 band edges of a bulk crystal in our DFT code (40 atoms): 18 s on 60 vCPUs (AMD EPYC).", "r²SCAN+rVV10 relaxation of a slab in our DFT code, 5 runs (100 to 240 atoms): 91 to 1,088 s each on 16 vCPUs (AMD EPYC).", "r²SCAN+rVV10 single point of a slab in our DFT code, 5 runs (100 to 240 atoms): 37 to 251 s each on 16 vCPUs (AMD EPYC)."]}